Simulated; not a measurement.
{"formula": "La3AuSnS7", "space_group": "P6_3", "property": "orbital make-up of the electronic states", "method": {"name": "r²SCAN, with Löwdin's projections of the states", "program": "our DFT code", "known_error": "In our tests on 61 crystals, our DFT code and VASP agreed within 0.05 eV on a centre and 1 point on a share nine times in ten, but another choice of orbitals often changes a share by 10 to 60% of itself, and typically moves a centre by 0.1 eV, or by 0.3 for an early metal's d and 0.7 for a metal's p."}, "notes": ["Our DFT code projects the states on free atoms' orbitals, made orthogonal by Löwdin's method, and our own script averages over energy, so counts and shares are approximate.", "A shell's centre is the mean energy of the middle 80% of its filled states, over all its element's atoms, and its marks are the means around their 10% and 90% points. Its count includes its share of the bonds, so a formally empty shell has one too.", "Energies are from the valence-band top, and states are counted down to −12 eV, or −17 for La 5d, Sn 5s, Sn 5p and S 3p. A shell may have gaps between its marks, so its centre is a mean and needn't be a level. Weight in a distant band can pull a mark far out, and the centre too.", "The shares of the highest filled and the lowest empty state are means over any states that are degenerate with them. Those within 0.3 eV can differ, since a flatter band nearby can outweigh that state.", "The rest of the states lies in shells that aren't named, such as most elements' outer s, or in no orbital, as between the atoms. Most metals' empty p shells aren't projected on, so their neighbours' counts and shares take in part of that weight.", "The d shell of La is wide enough to take in part of the neighbours' states, so its weight in the filled states can be too high.", "The f shell of La is empty in the free atom, so its count is mixed in from other states, and its weight in the filled states depends much on the projection.", "r²SCAN puts the empty f levels of La too low, so their share of the lowest empty states can be too high.", "These states are calculated without spin–orbit coupling, which would split Au 5d and Sn 5p.", "The remaining notes are on the crystal's structure and ground state.", "The gap in r²SCAN is typically 20 to 30% too narrow, by our tests."], "values": {"filled_shells": {"La 5d": {"electrons_per_atom": 1.7, "centre_eV": null, "lower_mark_eV": null, "upper_mark_eV": -0.9}, "La 4f": {"electrons_per_atom": 0.2, "centre_eV": -1.45, "lower_mark_eV": -4.3, "upper_mark_eV": -0.3}, "Au 5d": {"electrons_per_atom": 9.6, "centre_eV": -3.39, "lower_mark_eV": -4.6, "upper_mark_eV": -0.8}, "Sn 5s": {"electrons_per_atom": 1.2, "centre_eV": -8.42, "lower_mark_eV": -13.2, "upper_mark_eV": -5.5}, "Sn 5p": {"electrons_per_atom": 2.0, "centre_eV": null, "lower_mark_eV": null, "upper_mark_eV": -2.3}, "S 3p": {"electrons_per_atom": 4.7, "centre_eV": -2.23, "lower_mark_eV": -4.6, "upper_mark_eV": -0.7}}, "shares_within_0.3_eV_of_the_valence_band_top_percent": {"S 3p": 67, "Au 5d": 18, "La 5d": 7, "La 4f": 4, "the rest": 3}, "shares_within_0.3_eV_of_the_conduction_band_bottom_percent": {"La 5d": 27, "S 3p": 24, "Sn 5s": 20, "La 4f": 18, "Sn 5p": 1, "the rest": 10}, "shares_of_the_highest_filled_state_percent": {"S 3p": 74, "Au 5d": 13, "La 4f": 6, "La 5d": 4, "the rest": 3}, "shares_of_the_lowest_empty_state_percent": {"S 3p": 29, "Sn 5s": 29, "La 4f": 16, "La 5d": 13, "Sn 5p": 1, "the rest": 12}}, "structure": {"cell": {"a": 10.453, "c": 6.091}, "sites": [["La", "6c", 0.1312, 0.3579, 0], ["Au", "2a", 0, 0, 0.0366], ["Sn", "2b", "1/3", "2/3", 0.4216], ["S", "2b", "1/3", "2/3", 0.8089], ["S", "6c", 0.0947, 0.5776, 0.2548], ["S", "6c", 0.0996, 0.2656, 0.523]], "relaxed_in": "r²SCAN", "starting_structure": "a guess, made by putting other elements into another crystal's structure, and relaxing or resizing it with learned potentials"}, "ground_state": {"method": "r²SCAN", "program": "our DFT code", "energy_above_hull_meV_per_atom": 0, "magnetic_order": "none"}, "notes_on_the_results": {"notes": ["Part of La 5d lies far down, among the s bands, which pull its lower mark down to −11.6 eV, and can pull its centre too, which comes out at −3.37 eV, so neither is given as a value.", "Part of Sn 5p lies far down, among the s bands, which pull its lower mark down to −12.4 eV, and can pull its centre too, which comes out at −5.96 eV, so neither is given as a value."]}, "run_times": {"this_property": ["Our DFT code, r²SCAN single point with density of states (24 atoms, 36 k-points, 324-point k-mesh for the density of states): 59 s on 16 vCPUs (AMD EPYC)."]}}